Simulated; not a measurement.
{"material": "Pnna BiNbO₄(010) on P2/c YTaO₄(001)", "family": "junctions of semiconductors and insulators", "design": {"substrate": "YTaO4", "film": "BiNbO4", "fit": 1}, "method": "One abrupt interface between two stoichiometric slabs in vacuum, at 0 K, with the film strained to the substrate. Indices are on the axes of each space group's standard setting. Each crystal was relaxed beforehand in r²SCAN+rVV10 in VASP. The learned potential PET-MAD ranked its faces and endings, and with D3 chose the arrangement, and but for magnetic metals and some other magnets set the film's thinning and inner displacements and each slab's far face, which DFT holds as they are. r²SCAN+rVV10 in our DFT code (PAW, 480 eV, dipole correction) relaxed up to 6 Å on each side of the interface, and the same atoms of each slab alone, for up to three pairs of endings. The values are those of the pair with the highest work of separation less the cost of its two cuts, which is the potential's less what the bare slabs gain in DFT. Band edges are those of the unstrained bulk crystals in HSE06, plus any spin–orbit shift from r²SCAN in VASP, lined up by the atoms' potentials in each slab's middle, and followed to the interface along any field there.", "check_against_measurements": {"summary": "The valence offsets were compared with published measurements on 103 pairs, whatever face was measured, and the conduction offsets on 40, many of them derived from measured gaps. They were 0.91 and 0.93 eV off (root mean square). Half of the valence offsets were within 0.38 eV, but 19 missed by over 1 eV, and the worst by 3.9 eV. Sorted afterwards, those with a face that is said to be made neutral by a partly filled plane, or with a warning of a field, did no better than predicting no change, and those with a gap of over 6 eV were about 1.2 eV off. The work and the dipole are unchecked. About a fifth of the library was added after this comparison: most of its magnets, ordered alloys and semimetals, every crystal of over 24 atoms, and those with Pr, Nd or a noble gas.", "properties": {"valence offset": {"bar": "missed, with a mean error in a change of 0.92 eV, against a bar of 0.35 and 1.76 for predicting no change", "least_change_taken_as_resolved": "0.95 eV"}, "conduction offset": {"bar": "missed, with a mean error in a change of 0.70 eV, against a bar of 0.35 and 1.42 for predicting no change", "least_change_taken_as_resolved": "0.95 eV"}}}, "warnings": ["Nothing tests how far the two crystals would react in time, or whether this interface could be grown. Other faces, endings or oxygen contents can give very different values."], "caution": "Some of these results are doubtful; see the notes after them.", "substrate": {"formula": "YTaO4", "space_group": "P2/c", "lattice_lengths_A": [5.108, 5.432, 5.293], "face": "(001)", "cells_in_the_ending": 1, "outer_planes_before_relaxing": "O, O at 0.5 Å, YTa at 1.3 Å, O at 2.1 Å (the cut goes through a plane of O₂, and leaves it partly filled, with O)", "on_the_relaxed_bare_face": "each element's outermost atom lies at a depth of 0.0 Å for O, 1.1 Å for Ta and 1.1 Å for Y", "hse06_gap_eV": 5.63, "r2scan_rvv10_gap_without_spin_orbit_coupling_eV": 4.56, "spin_orbit_coupling_included": true, "bare_ionisation_energy_eV": 8.63, "bare_electron_affinity_eV": 3.0}, "film": {"formula": "BiNbO4", "space_group": "Pnna", "lattice_lengths_A": [5.681, 11.672, 4.98], "face": "(010)", "cells_in_the_ending": 1, "outer_planes_before_relaxing": "Bi, O₂ at 1.2 Å, O₂ at 2.2 Å, Nb₂ at 2.9 Å (the cut goes through a plane of Bi₂, and leaves it partly filled, with Bi)", "on_the_relaxed_bare_face": "each element's outermost atom lies at a depth of 0.0 Å for Bi, 0.5 Å for O and 2.4 Å for Nb", "note": "The lattice lengths are the unstrained crystal's, and the bare levels the strained film's.", "hse06_gap_eV": 4.14, "r2scan_rvv10_gap_without_spin_orbit_coupling_eV": 3.42, "spin_orbit_coupling_included": true, "bare_ionisation_energy_eV": 5.69, "bare_electron_affinity_eV": 1.55}, "fit": "1 cell of BiNbO₄(010) on 1 of YTaO₄(001), with [001] along [100], in 27.7 Å² and 90 atoms; the film is strained by +2.6% and −4.4% in the plane and −0.2% along its normal", "values": {"valence_offset_eV": 2.63, "conduction_offset_eV": 1.14, "work_of_separation_J_per_m2": 0.42, "shortest_distance_across_A": 2.69, "interface_dipole_eV": -0.31, "alignment": "staggered (type II), with the lower conduction edge in YTaO₄ and the higher valence edge in BiNbO₄"}, "standard_errors": {}, "definitions": {"valence_offset_eV": "The film's valence edge less the substrate's.", "conduction_offset_eV": "The film's conduction edge less the substrate's.", "work_of_separation_J_per_m2": "The energy to part the interface into two relaxed slabs, with the film still strained.", "shortest_distance_across_A": "The shortest distance between an atom of the substrate and one of the film.", "interface_dipole_eV": "How far joining raises the film's levels against the substrate's, from where a common vacuum level puts them."}, "search": ["the learned potential PET-MAD, with D3's dispersion, relaxed 32 placings, and has a work of separation of 0.44 J/m² for this one", "YTaO₄ ends, before relaxing and in one cell of its face, in O, O at 0.5 Å, YTa at 1.3 Å, O at 2.1 Å (the cut goes through a plane of O₂, and leaves it partly filled, with O)", "BiNbO₄ ends, before relaxing and in one cell of its face, in Bi, O₂ at 1.2 Å, O₂ at 2.2 Å, Nb₂ at 2.9 Å (the cut goes through a plane of Bi₂, and leaves it partly filled, with Bi)"], "other_endings": [], "bonding": "shortest distance across 2.69 Å (Bi–O, the film's atom first); contacts within 1.17 times their covalent radii and 0.7 Å of both atoms' shortest: none", "structure": {"cell_A": [[5.108, 0.0, 0.0], [0.0, 5.432, 0.0], [0.0, 0.0, 56.0]], "symbols": "O O Y Ta O O O O Y Ta O O O O Y Ta O O O O Y Ta O O O O Y Ta O O O O Y Ta O O O O Y Ta O O Bi O O O O Nb Nb O O O O Bi Bi O O O O Nb Nb O O O O Bi Bi O O O O Nb Nb O O O O Bi Bi O O O O Nb Nb O O O O Bi", "substrate_atoms": 42, "positions_from_the_learned_potential_A": [[0.2, 2.72, 6.92], [3.31, 0.32, 7.09], [1.83, 4.14, 8.0], [4.41, 1.51, 7.96], [0.62, 0.37, 8.71], [3.09, 2.47, 9.05], [0.45, 2.99, 9.53], [3.04, 5.03, 9.78], [1.64, 1.29, 10.61], [4.21, 3.82, 10.62], [0.25, 5.04, 11.42], [2.87, 3.03, 11.83], [0.13, 2.42, 12.04], [2.73, 0.44, 12.46], [1.35, 4.16, 13.25], [3.91, 1.66, 13.25], [5.09, 0.44, 14.04], [2.58, 2.38, 14.53], [4.94, 3.05, 14.6], [2.42, 4.99, 15.09], [1.05, 1.27, 15.88], [3.61, 3.77, 15.88], [4.79, 4.99, 16.67], [2.28, 3.05, 17.15], [4.64, 2.38, 17.23], [2.12, 0.44, 17.72], [0.75, 4.16, 18.51], [3.31, 1.66, 18.51], [4.49, 0.44, 19.3], [1.98, 2.42, 19.74], [4.36, 3.03, 19.95], [1.85, 5.04, 20.36], [0.46, 1.29, 21.14], [3.0, 3.82, 21.14], [4.17, 5.03, 21.99], [1.69, 2.97, 22.27], [4.15, 2.47, 22.72], [1.46, 0.38, 23.07], [0.27, 4.13, 23.78], [2.79, 1.53, 23.76], [3.85, 0.29, 24.65], [1.94, 2.73, 24.85], [0.46, 2.28, 49.08], [3.78, 2.98, 48.4], [5.01, 0.39, 48.51], [2.0, 4.66, 47.14], [1.38, 2.06, 47.21], [0.5, 0.13, 46.67], [3.07, 2.93, 46.6], [4.54, 4.16, 45.96], [3.97, 1.44, 45.98], [2.25, 3.38, 44.82], [1.21, 0.7, 44.89], [0.55, 2.6, 43.77], [2.87, 5.32, 43.77], [1.29, 4.43, 42.61], [2.13, 1.72, 42.61], [4.3, 3.23, 41.55], [4.22, 0.52, 41.55], [2.99, 2.12, 40.85], [0.43, 4.84, 40.86], [1.7, 3.26, 40.16], [1.72, 0.55, 40.16], [4.69, 4.42, 39.1], [3.84, 1.7, 39.11], [0.31, 2.57, 37.95], [3.1, 5.29, 37.94], [3.85, 3.45, 36.78], [4.68, 0.73, 36.78], [1.76, 4.66, 35.73], [1.67, 1.94, 35.73], [0.43, 0.33, 35.03], [2.98, 3.04, 35.03], [4.27, 4.62, 34.33], [4.26, 1.9, 34.33], [2.13, 3.47, 33.29], [1.29, 0.76, 33.29], [0.55, 2.6, 32.13], [2.87, 5.32, 32.12], [1.22, 4.48, 31.02], [2.2, 1.78, 30.99], [4.58, 2.93, 29.83], [4.03, 0.25, 29.87], [3.04, 2.02, 29.16], [0.33, 4.67, 29.21], [2.04, 3.49, 28.56], [1.55, 0.59, 28.64], [4.73, 4.34, 27.41], [3.63, 1.49, 27.45], [2.8, 5.03, 26.95]], "relaxed_positions_A": [[0.2, 2.72, 6.92], [3.31, 0.32, 7.09], [1.83, 4.14, 8.0], [4.41, 1.51, 7.96], [0.62, 0.37, 8.71], [3.09, 2.47, 9.05], [0.45, 2.99, 9.53], [3.04, 5.03, 9.78], [1.64, 1.29, 10.61], [4.21, 3.82, 10.62], [0.25, 5.04, 11.42], [2.87, 3.03, 11.83], [0.13, 2.42, 12.04], [2.73, 0.44, 12.46], [1.35, 4.16, 13.25], [3.91, 1.66, 13.25], [5.09, 0.44, 14.04], [2.58, 2.38, 14.53], [4.94, 3.05, 14.6], [2.42, 4.99, 15.09], [1.05, 1.27, 15.88], [3.61, 3.77, 15.88], [4.79, 4.99, 16.67], [2.28, 3.05, 17.15], [4.64, 2.38, 17.23], [2.12, 0.44, 17.72], [0.75, 4.16, 18.51], [3.31, 1.66, 18.51], [4.49, 0.44, 19.3], [1.97, 2.42, 19.73], [4.35, 3.04, 19.93], [1.85, 5.03, 20.34], [0.46, 1.29, 21.16], [3.01, 3.82, 21.14], [4.16, 5.05, 21.99], [1.7, 2.96, 22.25], [4.16, 2.49, 22.69], [1.47, 0.37, 23.06], [0.28, 4.14, 23.83], [2.8, 1.54, 23.74], [3.9, 0.32, 24.61], [1.95, 2.74, 24.83], [0.42, 2.28, 49.04], [3.73, 2.98, 48.35], [4.96, 0.39, 48.46], [1.95, 4.66, 47.09], [1.33, 2.07, 47.16], [0.45, 0.13, 46.62], [3.03, 2.93, 46.55], [4.5, 4.16, 45.91], [3.93, 1.44, 45.93], [2.2, 3.38, 44.77], [1.17, 0.7, 44.84], [0.51, 2.6, 43.72], [2.82, 5.32, 43.72], [1.24, 4.44, 42.56], [2.08, 1.72, 42.56], [4.25, 3.24, 41.5], [4.18, 0.52, 41.5], [2.94, 2.12, 40.8], [0.38, 4.84, 40.81], [1.65, 3.26, 40.11], [1.67, 0.55, 40.11], [4.64, 4.42, 39.06], [3.79, 1.7, 39.06], [0.27, 2.57, 37.9], [3.06, 5.29, 37.89], [3.8, 3.45, 36.73], [4.64, 0.73, 36.73], [1.71, 4.66, 35.68], [1.62, 1.95, 35.68], [0.39, 0.33, 34.98], [2.94, 3.05, 34.98], [4.22, 4.62, 34.28], [4.22, 1.9, 34.29], [2.09, 3.47, 33.24], [1.24, 0.76, 33.24], [0.51, 2.6, 32.08], [2.82, 5.32, 32.07], [1.17, 4.49, 30.96], [2.14, 1.78, 30.92], [4.53, 2.92, 29.75], [3.99, 0.25, 29.78], [2.98, 2.01, 29.09], [0.28, 4.64, 29.16], [2.0, 3.5, 28.48], [1.51, 0.58, 28.57], [4.68, 4.34, 27.34], [3.56, 1.49, 27.37], [2.74, 5.02, 26.92]], "largest_force_eV_per_A": 0.074}, "notes_on_the_results": {"known_limit": "BiNbO₄'s gap here, which adds spin–orbit shifts from r²SCAN in VASP to HSE06's edges at a set of k-points, is probably wider than HSE06's own. ", "warnings": ["YTaO₄'s bare levels, and so the dipole, are those of its partly filled plane, and may be far from a real surface's. So may the line-up, where the crystals hardly bond.", "The slab of BiNbO₄ carries a field, by which its levels are put 0.12 eV lower at the interface than in its middle. The values are less sure for that.", "BiNbO₄'s bare levels, and so the dipole, are those of its partly filled plane, and may be far from a real surface's. So may the line-up, where the crystals hardly bond."]}, "run_times": ["structure search with the learned potential PET-MAD and D3 (90 atoms): 311 s on 16 vCPUs (AMD EPYC).", "r²SCAN+rVV10 potentials and edges of a bulk crystal in our DFT code, 2 runs (12 to 24 atoms): 4 to 6 s each on 16 vCPUs (AMD EPYC).", "HSE06 band edges of a bulk crystal in our DFT code (12 atoms): 12 s on 16 vCPUs (AMD EPYC).", "HSE06 band edges of a bulk crystal in our DFT code (24 atoms): 8 s on 60 vCPUs (AMD EPYC).", "r²SCAN+rVV10 relaxation of a slab in our DFT code, 3 runs (42 to 90 atoms): 46 to 219 s each on 16 vCPUs (AMD EPYC).", "r²SCAN+rVV10 single point of a slab in our DFT code, 3 runs (42 to 90 atoms): 20 to 66 s each on 16 vCPUs (AMD EPYC, Intel Xeon)."]}